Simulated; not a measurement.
{"series": "Adsorption of SiMe3(NC4H8) on H-ended (100) faces", "what_changes": "the semiconductor", "about": "These values are gathered from the members' own records, and the series may have further members that aren't given here. A pair of members is compared in the methods that have both. The methods disagree on it if two put it in opposite orders, each by more than any stated margin, and it's otherwise too close to tell if one is within that margin. Signs are counted likewise. A percentage is null where the mean size is within the margin. Agreement between methods doesn't show that they're right.", "quantities": [{"quantity": "adsorption energy, in eV", "methods_and_checks": ["Plane-wave PAW DFT, with one adsorbate in a periodic slab's cell. A learned potential proposed the poses, r²SCAN+rVV10 relaxed the best, and the other functionals took its lowest structure, which they relaxed again on metals and left as it was elsewhere, so another form may be lower in them. Each value is for the lowest structure found in which the adsorbate stays whole, counted from the clean slab and the free adsorbate, and is negative for binding. A member that reacted in every start, or in effect in its lowest structure, is missing. Reactions weren't searched for and no barrier was calculated, so a member with no remark on a lower product may be only metastable too. Members can also differ in their cell, as each one's coverage shows, and unlike surfaces in their slab's thickness and in how fully they're ended."], "members": [{"member": "diamond(100)-(2×1), with one H on each dimer atom", "note": "1.0 per nm²; no bond to the surface; its class is unchecked against measurements", "r²SCAN+rVV10": -0.63, "rev-vdW-DF2": -0.55, "RPBE-D3": -0.61, "HSE06-D3": -0.65, "ωB97M-V": -0.78}, {"member": "Si(100)-(2×1), with one H on each dimer atom", "note": "0.8 per nm²; no bond to the surface; its class is unchecked against measurements", "r²SCAN+rVV10": -0.5, "rev-vdW-DF2": -0.52, "RPBE-D3": -0.51, "HSE06-D3": -0.64, "ωB97M-V": -0.6}, {"member": "Si₀.₅Ge₀.₅(100)-(2×1), with one H on each dimer atom", "note": "0.8 per nm²; no bond to the surface; its class is unchecked against measurements", "r²SCAN+rVV10": -0.52, "rev-vdW-DF2": -0.53, "RPBE-D3": -0.53, "HSE06-D3": -0.67, "ωB97M-V": -0.62}], "agreement": {"margin": 0.05, "all methods": {"on_each_member's_sign": {"agree": 3, "disagree": 0}, "on_each_pair's_order": {"agree": 0, "disagree": 0, "too_close_to_tell": 3}}, "rev-vdW-DF2 against r²SCAN+rVV10": {"on_each_member's_sign": {"agree": 3, "disagree": 0}, "on_each_pair's_order": {"agree": 0, "disagree": 0, "too_close_to_tell": 3}, "mean_difference": 0.0167, "mean_absolute_difference_as_percent_of_the_mean_size": 6.7, "mean_absolute_difference_in_changes_between_members_as_percent_of_their_mean_size": 76.9}, "RPBE-D3 against r²SCAN+rVV10": {"on_each_member's_sign": {"agree": 3, "disagree": 0}, "on_each_pair's_order": {"agree": 2, "disagree": 0, "too_close_to_tell": 1}, "mean_difference": 0.0, "mean_absolute_difference_as_percent_of_the_mean_size": 2.4, "mean_absolute_difference_in_changes_between_members_as_percent_of_their_mean_size": 23.1}, "HSE06-D3 against r²SCAN+rVV10": {"on_each_member's_sign": {"agree": 3, "disagree": 0}, "on_each_pair's_order": {"agree": 0, "disagree": 0, "too_close_to_tell": 3}, "mean_difference": -0.103, "mean_absolute_difference_as_percent_of_the_mean_size": 18.8, "mean_absolute_difference_in_changes_between_members_as_percent_of_their_mean_size": 100.0}, "ωB97M-V against r²SCAN+rVV10": {"on_each_member's_sign": {"agree": 3, "disagree": 0}, "on_each_pair's_order": {"agree": 2, "disagree": 0, "too_close_to_tell": 1}, "mean_difference": -0.117, "mean_absolute_difference_as_percent_of_the_mean_size": 21.2, "mean_absolute_difference_in_changes_between_members_as_percent_of_their_mean_size": 38.5}}}]}